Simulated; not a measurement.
{"material": "P2₁/c MoO₂(10-1) on F-43m AlAs(110)", "family": "metals on semiconductors and insulators", "design": {"substrate": "AlAs", "film": "MoO2", "fit": 1}, "method": "One abrupt interface between two stoichiometric slabs in vacuum, at 0 K, with the film strained to the substrate. Indices are on the axes of each space group's standard setting. Each crystal was relaxed beforehand in r²SCAN+rVV10 in VASP. The learned potential PET-MAD ranked its faces and endings, and with D3 chose the arrangement, and but for magnetic metals and some other magnets set the film's thinning and inner displacements and each slab's far face, which DFT holds as they are. r²SCAN+rVV10 in our DFT code (PAW, 480 eV, dipole correction) relaxed up to 6 Å on each side of the interface, and the same atoms of each slab alone, for up to three pairs of endings. The values are those of the pair with the highest work of separation less the cost of its two cuts, which is the potential's less what the bare slabs gain in DFT. Band edges are those of the unstrained bulk crystals in HSE06, plus any spin–orbit shift from r²SCAN in VASP, lined up by the atoms' potentials in each slab's middle, and followed to the interface along any field there.", "check_against_measurements": {"summary": "The barriers were compared with published measurements on 249 pairs, whatever face was measured and with a pair's two barriers related by its measured gap, and were 0.45 eV off for electrons and 0.53 for holes (root mean square), with the largest misses on wide gaps. Their differences between two substrates under one metal beat predicting none, though for electrons only narrowly without the gaps of over 5 eV, but those between two metals on one substrate didn't: they were 0.44 eV off against 0.38, though 70% of those measured at 0.2 eV or more had the right sign. The works were compared with those of 62 pairs, mostly from liquid drops on ceramics or glass and then raised by 28% (the median by which the solid metals' calculated surface energies exceed their liquids' measured surface tensions), and were 0.76 J/m² too high on average, most of all on nitrides, SiC and diamond, and their differences were worse than predicting none (1.04 against 0.54 J/m²). The dipole is unchecked. Where two metals' barriers were calculated to differ by 0.65 eV or more, the measured difference was typically a third of that, so a ranking of metals is the calculation's, and may not hold in real contacts. The 25 electron barriers that were calculated at 0.6 eV or less, with 1.5 eV or more for holes, were 0.5 eV too low on average. About a fifth of the library was added after this comparison: most of its magnets, ordered alloys and semimetals, every crystal of over 24 atoms, and those with Pr, Nd or a noble gas. Eleven electron barriers with those metals, seven of them Cr's, were then 0.77 eV off, or 0.43 without Cr on BN, which was 2.2 eV too low. Three more were stopped unfinished.", "properties": {"electron barrier": {"bar": "missed, with an error in a change of substrate of 0.63 eV, against a bar of 0.40 and 1.31 for predicting no change", "least_change_taken_as_resolved": "0.65 eV"}, "hole barrier": {"bar": "missed, with an error in a change of substrate of 0.80 eV, against a bar of 0.40 and 1.71 for predicting no change", "least_change_taken_as_resolved": "0.8 eV"}}, "failed": {"a barrier's change between two metals on one substrate": "an error of 0.44 eV, against a bar of 0.40 and 0.38 for predicting no change", "work of separation": "an error in a change of 1.04 J/m², against a bar of 0.45 and 0.54 for predicting no change"}}, "known_limit": "Against measurements of liquid metals on crystals with a gap, this method's works of separation did worse than predicting no change. They are those of ideal, clean faces, and can be many times the measured ones, above all on diamond, SiC and nitrides. Our DFT code often warns that a k-mesh, which is shifted off Γ, lacks the crystal's symmetry. For 107 bulk crystals with that warning, the HSE06 gaps were within 0.1 eV of VASP's. Its effect on the slabs is untested.", "warnings": ["MoO₂ is taken to have no magnetic order, and so has no spin here, whether or not r²SCAN would give it a moment.", "Nothing tests how far the two crystals would react in time, or whether this interface could be grown. Other faces, endings or oxygen contents can give very different values."], "caution": "Some of these results are doubtful; see the notes after them.", "substrate": {"formula": "AlAs", "space_group": "F-43m", "lattice_lengths_A": [5.667, 5.667, 5.667], "face": "(110)", "cells_in_the_ending": 1, "outer_planes_before_relaxing": "AlAs, AlAs at 2.0 Å", "on_the_relaxed_bare_face": "each element's outermost atom lies at a depth of 0.0 Å for As and 0.7 Å for Al", "hse06_gap_eV": 1.98, "r2scan_rvv10_gap_without_spin_orbit_coupling_eV": 1.76, "spin_orbit_coupling_included": true, "bare_ionisation_energy_eV": 5.74, "bare_electron_affinity_eV": 3.76}, "film": {"formula": "MoO2", "space_group": "P2_1/c", "lattice_lengths_A": [5.534, 4.865, 5.636], "face": "(10-1)", "cells_in_the_ending": 1, "outer_planes_before_relaxing": "O₂, Mo₂ at 1.1 Å, O₂ at 2.2 Å, O₂ at 2.5 Å (the cut goes through a plane of O₃, and leaves it partly filled, with O₂)", "on_the_relaxed_bare_face": "each element's outermost atom lies at a depth of 0.0 Å for O and 1.2 Å for Mo", "note": "The lattice lengths are the unstrained crystal's, and the bare levels the strained film's.", "bare_work_function_eV": 4.79}, "fit": "4 cells of MoO₂(10-1) on 5 of AlAs(110), with [101] along [001], in 113.6 Å² and 210 atoms; the film is strained by +3.0% and +1.8% in the plane and −3.3% along its normal", "values": {"electron_barrier_eV": 1.29, "hole_barrier_eV": 0.69, "work_of_separation_J_per_m2": 1.0, "shortest_distance_across_A": 1.76, "interface_dipole_eV": -0.27}, "standard_errors": {}, "definitions": {"electron_barrier_eV": "The substrate's conduction edge less the Fermi level.", "hole_barrier_eV": "The Fermi level less the substrate's valence edge.", "work_of_separation_J_per_m2": "The energy to part the interface into two relaxed slabs, with the film still strained.", "shortest_distance_across_A": "The shortest distance between an atom of the substrate and one of the film.", "interface_dipole_eV": "How far joining raises the film's levels against the substrate's, from where a common vacuum level puts them."}, "search": ["the learned potential PET-MAD, with D3's dispersion, relaxed 32 placings, and has a work of separation of 0.71 J/m² for this one", "AlAs ends, before relaxing and in one cell of its face, in AlAs, AlAs at 2.0 Å", "MoO₂ ends, before relaxing and in one cell of its face, in O₂, Mo₂ at 1.1 Å, O₂ at 2.2 Å, O₂ at 2.5 Å (the cut goes through a plane of O₃, and leaves it partly filled, with O₂)"], "other_endings": [], "bonding": "shortest distance across 1.76 Å (O–Al, the film's atom first); contacts within 1.17 times their covalent radii and 0.7 Å of both atoms' shortest: O–Al 3.5 per nm² at 1.76–1.83 Å, Mo–As 4.4 per nm² at 2.61–2.96 Å", "structure": {"cell_A": [[0.0, 5.667, 0.0], [-20.037, 0.0, 0.0], [0.0, 0.0, 43.2]], "symbols": "Al As Al As Al As Al As Al As Al As Al As Al As Al As Al As Al As Al As Al As Al As Al As Al As Al As Al As Al As Al As Al As Al As Al As Al As Al As Al As Al As Al As Al As Al As Al As Al As Al As Al As Al As Al As Al As Al As Al As Al As Al As Al As Al As Al As Al As O O Mo Mo O O O O Mo Mo O O O O Mo Mo O O O O Mo Mo O O O O Mo Mo O O O O Mo Mo O O O O Mo Mo O O O O Mo Mo O O O O Mo Mo O O O O Mo Mo O O O O Mo Mo O O O O Mo Mo O O O O Mo Mo O O O O Mo Mo O O O O Mo Mo O O O O Mo Mo O O O O Mo Mo O O O O Mo Mo O O O O Mo Mo O O O O Mo Mo O O", "substrate_atoms": 90, "positions_from_the_learned_potential_A": [[-16.03, 5.24, 7.56], [-14.03, 4.08, 6.89], [-14.02, 2.85, 9.01], [-16.03, 1.43, 9.12], [-16.03, 5.65, 11.12], [-14.02, 4.22, 11.08], [-14.03, 2.83, 13.11], [-16.03, 1.42, 13.11], [-16.03, 0.0, 15.11], [-14.03, 4.25, 15.11], [-14.03, 2.83, 17.11], [-16.03, 1.42, 17.11], [-16.02, 0.02, 19.17], [-14.02, 4.24, 19.18], [-13.99, 2.85, 21.27], [-16.05, 1.46, 21.21], [-16.08, 5.52, 23.07], [-13.95, 4.26, 23.25], [-12.03, 5.24, 7.56], [-10.02, 4.08, 6.89], [-10.02, 2.85, 9.01], [-12.02, 1.43, 9.12], [-12.02, 5.65, 11.12], [-10.02, 4.22, 11.08], [-10.02, 2.83, 13.11], [-12.02, 1.42, 13.11], [-12.02, 0.0, 15.11], [-10.02, 4.25, 15.11], [-10.02, 2.83, 17.11], [-12.02, 1.42, 17.11], [-12.02, 0.02, 19.15], [-10.03, 4.22, 19.14], [-9.9, 2.89, 21.24], [-11.94, 1.5, 21.13], [-11.79, 5.54, 22.93], [-9.67, 4.32, 23.18], [-8.02, 5.24, 7.56], [-6.01, 4.08, 6.89], [-6.01, 2.85, 9.01], [-8.02, 1.43, 9.12], [-8.01, 5.65, 11.12], [-6.01, 4.22, 11.08], [-6.01, 2.83, 13.11], [-8.01, 1.42, 13.11], [-8.01, 0.0, 15.11], [-6.01, 4.25, 15.11], [-6.01, 2.83, 17.11], [-8.01, 1.42, 17.11], [-8.07, 5.64, 19.05], [-6.04, 4.28, 19.05], [-6.06, 2.82, 20.98], [-7.97, 1.41, 21.0], [-7.66, 5.56, 22.83], [-5.89, 3.85, 23.15], [-4.01, 5.24, 7.56], [-2.01, 4.08, 6.89], [-2.0, 2.85, 9.01], [-4.01, 1.43, 9.12], [-4.01, 5.65, 11.12], [-2.0, 4.22, 11.08], [-2.0, 2.83, 13.11], [-4.01, 1.42, 13.11], [-4.01, 0.0, 15.11], [-2.0, 4.25, 15.11], [-2.0, 2.83, 17.11], [-4.01, 1.42, 17.11], [-4.0, 5.59, 18.99], [-1.99, 4.24, 19.09], [-2.02, 2.71, 21.0], [-4.08, 1.46, 20.86], [-4.27, 5.35, 22.38], [-2.33, 4.15, 22.88], [-0.0, 5.24, 7.56], [-18.04, 4.08, 6.89], [-18.03, 2.85, 9.01], [-0.0, 1.43, 9.12], [-20.04, 5.65, 11.12], [-18.03, 4.22, 11.08], [-18.03, 2.83, 13.11], [0.0, 1.42, 13.11], [0.0, 0.0, 15.11], [-18.03, 4.25, 15.11], [-18.03, 2.83, 17.11], [-20.04, 1.42, 17.11], [-20.01, 5.66, 19.13], [-18.03, 4.22, 19.17], [-18.1, 2.82, 21.23], [-0.05, 1.36, 21.18], [-0.38, 5.57, 23.15], [-18.33, 4.28, 23.16], [-7.41, 3.16, 36.31], [-7.97, 0.21, 35.98], [-7.4, 1.78, 35.01], [-7.46, 4.4, 34.86], [-6.32, 0.25, 34.12], [-6.27, 3.03, 33.95], [-8.83, 1.69, 33.81], [-8.91, 4.4, 33.66], [-4.88, 0.38, 32.68], [-9.84, 2.88, 32.55], [-5.81, 4.49, 31.69], [-5.94, 1.57, 31.53], [-8.41, 0.21, 31.45], [-8.32, 2.96, 31.29], [-7.33, 4.59, 30.39], [-7.42, 1.41, 30.21], [-6.4, 3.03, 29.28], [-6.31, 0.11, 29.12], [-8.83, 4.43, 29.11], [-8.95, 1.5, 28.93], [-4.91, 3.15, 27.91], [-9.89, 5.59, 27.93], [-5.79, 1.58, 26.83], [-5.98, 4.31, 26.66], [-8.52, 2.94, 26.73], [-8.5, 5.67, 26.5], [-7.39, 1.54, 25.88], [-7.58, 4.08, 25.35], [-7.03, 0.22, 24.51], [-7.9, 2.44, 24.35], [-12.41, 3.16, 36.31], [-12.98, 0.21, 35.98], [-12.41, 1.78, 35.01], [-12.47, 4.4, 34.86], [-11.33, 0.25, 34.12], [-11.28, 3.03, 33.95], [-13.84, 1.69, 33.81], [-13.92, 4.4, 33.66], [-9.89, 0.38, 32.68], [-14.85, 2.88, 32.55], [-10.82, 4.49, 31.69], [-10.95, 1.57, 31.53], [-13.42, 0.21, 31.45], [-13.33, 2.96, 31.29], [-12.34, 4.59, 30.39], [-12.43, 1.41, 30.21], [-11.45, 3.03, 29.35], [-11.34, 0.12, 29.18], [-13.8, 4.44, 29.09], [-13.94, 1.5, 28.94], [-9.95, 3.13, 28.08], [-14.87, 5.61, 27.94], [-10.9, 1.59, 27.05], [-11.05, 4.32, 26.84], [-13.57, 2.93, 26.72], [-13.53, 0.1, 26.45], [-12.32, 1.63, 25.89], [-12.52, 4.11, 25.55], [-11.76, 0.2, 24.68], [-11.74, 2.68, 24.46], [-17.42, 3.16, 36.31], [-17.98, 0.21, 35.98], [-17.42, 1.78, 35.01], [-17.48, 4.4, 34.86], [-16.33, 0.25, 34.12], [-16.29, 3.03, 33.95], [-18.85, 1.69, 33.81], [-18.93, 4.4, 33.66], [-14.9, 0.38, 32.68], [-19.86, 2.88, 32.55], [-15.83, 4.49, 31.69], [-15.96, 1.57, 31.53], [-18.43, 0.21, 31.45], [-18.34, 2.96, 31.29], [-17.34, 4.59, 30.39], [-17.44, 1.41, 30.21], [-16.44, 3.03, 29.39], [-16.32, 0.12, 29.2], [-18.77, 4.44, 29.07], [-18.92, 1.5, 28.92], [-14.95, 3.13, 28.12], [-19.84, 5.61, 27.92], [-15.92, 1.6, 27.14], [-16.02, 4.32, 26.91], [-18.53, 2.92, 26.68], [-18.47, 0.08, 26.39], [-17.23, 1.63, 25.86], [-17.4, 4.09, 25.56], [-16.43, 0.17, 24.77], [-16.38, 2.68, 24.59], [-2.4, 3.16, 36.31], [-2.96, 0.21, 35.98], [-2.39, 1.78, 35.01], [-2.46, 4.4, 34.86], [-1.31, 0.25, 34.12], [-1.27, 3.03, 33.95], [-3.82, 1.69, 33.81], [-3.9, 4.4, 33.66], [-19.91, 0.38, 32.68], [-4.83, 2.88, 32.55], [-0.8, 4.49, 31.69], [-0.93, 1.57, 31.53], [-3.4, 0.21, 31.45], [-3.31, 2.96, 31.29], [-2.32, 4.59, 30.39], [-2.41, 1.41, 30.21], [-1.39, 3.04, 29.39], [-1.26, 0.11, 29.21], [-3.78, 4.43, 28.97], [-3.88, 1.49, 28.81], [-19.92, 3.13, 28.11], [-4.84, 5.6, 27.78], [-0.87, 1.6, 27.18], [-0.93, 4.31, 26.89], [-3.44, 2.93, 26.5], [-3.35, 0.04, 26.22], [-2.06, 1.62, 25.79], [-2.21, 4.09, 25.47], [-1.13, 0.18, 24.75], [-0.98, 2.66, 24.71]], "relaxed_positions_A": [[-16.03, 5.24, 7.56], [-14.03, 4.08, 6.89], [-14.02, 2.85, 9.01], [-16.03, 1.43, 9.12], [-16.03, 5.65, 11.12], [-14.02, 4.22, 11.08], [-14.03, 2.83, 13.11], [-16.03, 1.42, 13.11], [-16.03, 0.0, 15.11], [-14.03, 4.25, 15.11], [-14.03, 2.83, 17.11], [-16.03, 1.42, 17.11], [-16.02, 0.01, 19.18], [-14.01, 4.24, 19.18], [-13.99, 2.83, 21.26], [-16.03, 1.43, 21.22], [-16.09, 5.51, 23.1], [-13.94, 4.27, 23.23], [-12.03, 5.24, 7.56], [-10.02, 4.08, 6.89], [-10.02, 2.85, 9.01], [-12.02, 1.43, 9.12], [-12.02, 5.65, 11.12], [-10.02, 4.22, 11.08], [-10.02, 2.83, 13.11], [-12.02, 1.42, 13.11], [-12.02, 0.0, 15.11], [-10.02, 4.25, 15.11], [-10.02, 2.83, 17.11], [-12.02, 1.42, 17.11], [-12.01, 0.02, 19.15], [-10.02, 4.22, 19.16], [-9.89, 2.89, 21.26], [-11.92, 1.5, 21.14], [-11.79, 5.56, 22.95], [-9.64, 4.37, 23.18], [-8.02, 5.24, 7.56], [-6.01, 4.08, 6.89], [-6.01, 2.85, 9.01], [-8.02, 1.43, 9.12], [-8.01, 5.65, 11.12], [-6.01, 4.22, 11.08], [-6.01, 2.83, 13.11], [-8.01, 1.42, 13.11], [-8.01, 0.0, 15.11], [-6.01, 4.25, 15.11], [-6.01, 2.83, 17.11], [-8.01, 1.42, 17.11], [-8.06, 5.65, 19.06], [-6.03, 4.29, 19.05], [-6.04, 2.85, 20.99], [-7.95, 1.43, 21.01], [-7.62, 5.57, 22.82], [-5.85, 3.89, 23.17], [-4.01, 5.24, 7.56], [-2.01, 4.08, 6.89], [-2.0, 2.85, 9.01], [-4.01, 1.43, 9.12], [-4.01, 5.65, 11.12], [-2.0, 4.22, 11.08], [-2.0, 2.83, 13.11], [-4.01, 1.42, 13.11], [-4.01, 0.0, 15.11], [-2.0, 4.25, 15.11], [-2.0, 2.83, 17.11], [-4.01, 1.42, 17.11], [-4.0, 5.59, 19.0], [-1.97, 4.24, 19.08], [-2.0, 2.7, 20.97], [-4.07, 1.46, 20.87], [-4.21, 5.4, 22.46], [-2.31, 4.12, 22.88], [-0.0, 5.24, 7.56], [-18.04, 4.08, 6.89], [-18.03, 2.85, 9.01], [-0.0, 1.43, 9.12], [-20.04, 5.65, 11.12], [-18.03, 4.22, 11.08], [-18.03, 2.83, 13.11], [0.0, 1.42, 13.11], [0.0, 0.0, 15.11], [-18.03, 4.25, 15.11], [-18.03, 2.83, 17.11], [-20.04, 1.42, 17.11], [-20.0, 5.65, 19.13], [-18.02, 4.21, 19.17], [-18.1, 2.8, 21.22], [-0.04, 1.34, 21.19], [-0.38, 5.56, 23.18], [-18.32, 4.28, 23.14], [-7.43, 3.21, 36.34], [-7.99, 0.26, 36.0], [-7.42, 1.83, 35.03], [-7.49, 4.45, 34.88], [-6.34, 0.3, 34.14], [-6.3, 3.08, 33.97], [-8.86, 1.74, 33.83], [-8.94, 4.45, 33.69], [-4.91, 0.43, 32.7], [-9.87, 2.93, 32.57], [-5.84, 4.54, 31.71], [-5.97, 1.62, 31.55], [-8.44, 0.26, 31.48], [-8.35, 3.01, 31.31], [-7.35, 4.64, 30.41], [-7.45, 1.46, 30.24], [-6.43, 3.08, 29.31], [-6.33, 0.15, 29.15], [-8.86, 4.47, 29.12], [-8.96, 1.54, 28.94], [-4.92, 3.21, 27.93], [-9.93, 5.62, 27.94], [-5.83, 1.62, 26.85], [-6.03, 4.37, 26.71], [-8.62, 2.97, 26.67], [-8.52, 5.71, 26.52], [-7.41, 1.56, 25.9], [-7.63, 4.12, 25.34], [-7.07, 0.26, 24.53], [-7.93, 2.47, 24.39], [-12.44, 3.21, 36.34], [-13.0, 0.26, 36.0], [-12.43, 1.83, 35.03], [-12.5, 4.45, 34.88], [-11.35, 0.3, 34.14], [-11.31, 3.08, 33.97], [-13.87, 1.74, 33.83], [-13.95, 4.45, 33.69], [-9.92, 0.43, 32.7], [-14.88, 2.93, 32.57], [-10.85, 4.54, 31.71], [-10.98, 1.62, 31.55], [-13.45, 0.26, 31.48], [-13.35, 3.01, 31.31], [-12.36, 4.64, 30.41], [-12.46, 1.46, 30.24], [-11.47, 3.09, 29.37], [-11.35, 0.16, 29.21], [-13.84, 4.5, 29.12], [-13.96, 1.53, 28.97], [-9.98, 3.18, 28.09], [-14.89, 5.65, 27.93], [-10.97, 1.62, 27.09], [-11.08, 4.36, 26.88], [-13.57, 2.97, 26.8], [-13.55, 0.08, 26.47], [-12.34, 1.69, 25.84], [-12.55, 4.11, 25.58], [-11.78, 0.21, 24.68], [-11.57, 2.76, 24.51], [-17.45, 3.21, 36.34], [-18.01, 0.26, 36.0], [-17.44, 1.83, 35.03], [-17.51, 4.45, 34.88], [-16.36, 0.3, 34.14], [-16.32, 3.08, 33.97], [-18.88, 1.74, 33.83], [-18.95, 4.45, 33.69], [-14.93, 0.43, 32.7], [-19.88, 2.93, 32.57], [-15.86, 4.54, 31.71], [-15.98, 1.62, 31.55], [-18.46, 0.26, 31.48], [-18.36, 3.01, 31.31], [-17.37, 4.64, 30.41], [-17.46, 1.46, 30.24], [-16.48, 3.09, 29.4], [-16.34, 0.16, 29.23], [-18.82, 4.49, 29.1], [-18.95, 1.53, 28.95], [-14.97, 3.19, 28.12], [-19.86, 5.66, 27.92], [-15.96, 1.64, 27.17], [-16.05, 4.37, 26.94], [-18.55, 2.96, 26.75], [-18.5, 0.07, 26.43], [-17.25, 1.69, 25.83], [-17.44, 4.1, 25.59], [-16.46, 0.19, 24.79], [-16.28, 2.75, 24.65], [-2.42, 3.21, 36.34], [-2.98, 0.26, 36.0], [-2.41, 1.83, 35.03], [-2.48, 4.45, 34.88], [-1.33, 0.3, 34.14], [-1.29, 3.08, 33.97], [-3.85, 1.74, 33.83], [-3.93, 4.45, 33.69], [-19.94, 0.43, 32.7], [-4.86, 2.93, 32.57], [-0.83, 4.54, 31.71], [-0.96, 1.62, 31.55], [-3.43, 0.26, 31.48], [-3.34, 3.01, 31.31], [-2.34, 4.64, 30.41], [-2.44, 1.46, 30.24], [-1.42, 3.09, 29.41], [-1.29, 0.15, 29.24], [-3.8, 4.48, 29.01], [-3.91, 1.53, 28.85], [-19.94, 3.19, 28.11], [-4.85, 5.63, 27.79], [-0.92, 1.64, 27.22], [-1.0, 4.37, 26.96], [-3.48, 2.97, 26.58], [-3.38, 0.05, 26.3], [-2.07, 1.69, 25.76], [-2.25, 4.1, 25.52], [-1.17, 0.21, 24.75], [-0.91, 2.75, 24.78]], "largest_force_eV_per_A": 0.026}, "notes_on_the_results": {"warnings": ["The joined cell has rearranged, moving an atom of O in MoO₂ by 1.6 Å, and another search could end elsewhere."]}, "run_times": ["structure search with the learned potential PET-MAD and D3 (210 atoms): 482 s on 16 vCPUs (AMD EPYC).", "r²SCAN+rVV10 potentials and edges of a bulk crystal in our DFT code (2 atoms): 4 s on 16 vCPUs (AMD EPYC).", "HSE06 band edges of a bulk crystal in our DFT code (2 atoms): 6 s on 16 vCPUs (AMD EPYC).", "r²SCAN+rVV10 relaxation of a slab in our DFT code, 3 runs (90 to 210 atoms): 66 to 1,843 s each on 16 vCPUs (AMD EPYC, Intel Xeon).", "r²SCAN+rVV10 single point of a slab in our DFT code, 3 runs (90 to 210 atoms): 78 to 497 s each on 16 vCPUs (AMD EPYC)."]}